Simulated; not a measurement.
{"property": "nucleation of a metal on a surface: a small cluster, flat against heaped", "metal": "Pt", "atoms": 4, "substrate": "a free monolayer of MoS₂, with one top S in 16 missing", "series": ["Pt clusters on a free monolayer of MoS₂, with one top S in 16 missing, by the number of atoms", "Clusters of 4 atoms on a free monolayer of MoS₂, with one top S in 16 missing, by the metal", "Clusters of 4 Pt atoms, by the substrate"], "slab": "The sheet has the bulk crystal's lattice, and one atom is held so that it can't drift. Its cell has 47 atoms.", "method": "Plane-wave PAW DFT, with a dipole correction, a 2×2 k-mesh and 0.03 eV of Gaussian smearing, from which the energies are extrapolated to none. r²SCAN+rVV10 (cutoff 570 eV) chose the structures. PBEsol (420 eV) and rev-vdW-DF2 (420 eV) relaxed those again wherever they give a value, with no wider search. All are on r²SCAN+rVV10's lattice. HSE06+D3(BJ) (420 eV) gives single points on r²SCAN+rVV10's structures. In the DFT code each final energy had a search for lower electronic states with collinear spins, which doesn't try every magnetic order. There is no spin–orbit, zero-point or thermal term, and no vibrations were calculated. The free atom is in each method's lowest state, which needn't be the real atom's.", "search": "The learned potentials PET-MAD-S v1.6.0 and PET-OMat-S v1.0.0 (with D3) and a third one relaxed 450 random, grown and altered starts, and any that split or came within 4.3 Å of its periodic image was dropped. r²SCAN+rVV10 at 450 eV on a 1×1 k-mesh shifted off Γ began to relax 18 of their low structures, and went on with 5, of which 3 had the full settings. A potential also chose some of the relaxations' steps, but every structure here ends on DFT's own forces (at most 0.06 eV/Å, or 0.08 in the other relaxed methods).", "definitions": "A cluster is heaped if an atom sits on top of others, or stands over 1.2 Å above one and clearly further from the slab, so an upright one counts. Any other is called flat, and can be tilted, puckered or even three-dimensional. Either may be a saddle. One under which a bond of the slab has parted counts apart, as reacted. Reactions, alloying and defects weren't searched for. But for their difference, the energies are of the lower of flat and heaped, and a positive binding is a gain.", "known_errors": "This method missed our own marks against measurements. In r²SCAN+rVV10, dimers' binding on metals had a median error of 47% (0.09 eV; always guessing the measured median gives 34%), too strong in 6 of 14, with the right sign in 10 of 11 changes over 0.1 eV. Lone atoms' binding, nearly all on metals, had a median error of 26% (0.53 eV; always guessing the measured median gives 15%), too strong in 21 of 26, with the right sign in 48 of 62 changes over 0.1 eV. Whether the flat cluster of six is the lower gave the observed wetting in 50 of 59 pairs, and wrongly said 'wets' in 9 and 'does not wet' in 0, while guessing that metals alone are wetted gets 50. No nitride, silica or passivated face was among these. A search of twice the effort from another seed, on 25 random pairs of this sort, ended over 0.1 eV lower for 8 of 129 structures and as much higher for 1 (by at most 1.2 eV, or 11% of that one's binding against free atoms). It found 6 forms that the first hadn't, and missed 3. With a denser mesh (and a metal one layer thicker) or a wider sheet, the binding per atom of 12 clusters of four against free atoms moved by at most 0.09 eV (2%). Heaped less flat moved by at most 0.11 eV (10% of its mean size), but for one case whose new search missed the lowest heap, by 2.0 eV.", "doubts": ["The lone adatom sits in the cell's one vacancy, so a binding against lone adatoms or smaller clusters sets one cluster on one vacancy against parts that each have their own. It's far weaker than the binding of an atom that arrives over the perfect sheet, and a negative value doesn't mean that the atoms repel.", "Some of these results are doubtful; see the notes after them."], "note": "Its flat form's atoms differ in height by 1.8 Å, so that form isn't a level layer.", "energies_eV": {"heaped less flat, for the whole cluster (positive if flat is lower)": {"r²SCAN+rVV10": -1.05, "PBEsol": -1.45, "rev-vdW-DF2": -1.08, "HSE06+D3(BJ)": -0.63}, "binding per atom, against lone adatoms": {"r²SCAN+rVV10": -1.15, "PBEsol": -1.03, "rev-vdW-DF2": -1.13, "HSE06+D3(BJ)": -1.45}, "binding of the last atom, against a lone adatom": {"r²SCAN+rVV10": -1.09, "PBEsol": -1.03, "rev-vdW-DF2": -0.99}, "energy per atom over the bulk metal": {"r²SCAN+rVV10": 1.45, "PBEsol": 1.32, "rev-vdW-DF2": 1.34}, "binding per atom, against free atoms": {"r²SCAN+rVV10": 4.66, "PBEsol": 5.1, "rev-vdW-DF2": 4.57, "HSE06+D3(BJ)": 4.38}, "binding against two clusters, of 2 and 2 atoms": {"r²SCAN+rVV10": 0.13, "PBEsol": 0.55, "rev-vdW-DF2": 0.05, "HSE06+D3(BJ)": -0.68}}, "agreement_on_the_sign": {"heaped less flat, for the whole cluster (positive if flat is lower)": "all 4 methods agree", "binding per atom, against lone adatoms": "all 4 methods agree"}, "structures_in_r²SCAN+rVV10": {"surface_cell_ang": [[12.69, 0.0], [-6.35, 10.99]], "flat": {"shape": "three-dimensional", "raised_atoms": 0, "distances_between_neighbours_ang": [2.55, 2.57, 2.58, 2.65, 2.65], "each_atom's_nearest_in_the_slab_ang": ["S 2.48, S 2.49", "S 2.28", "Mo 2.57, Mo 2.59, Mo 2.59", "S 2.27"], "heights_over_the_clean_slab's_highest_atom_but_H_ang": [1.73, 1.98, 0.16, 1.98], "largest_move_of_a_slab_atom_but_H_ang": 0.16, "bader_charge_e": -0.28, "atoms'_Hirshfeld_moments_muB": [0.4, 0.6, 0.0, 0.6], "moment_of_the_cell_muB": 2.0, "highest_filled_and_lowest_empty_level_on_the_mesh_from_the_vacuum_eV": [-5.51, -5.0], "binding_within_the_cluster_lifted_off_and_frozen_eV": 10.58, "binding_of_that_frozen_cluster_to_the_slab_eV": 7.01, "distance_to_its_periodic_image_ang": 8.9, "atoms_from_its_middle_ang": ["Pt 0.00 1.36 0.27", "Pt -1.91 -0.35 0.52", "Pt 0.00 -0.65 -1.30", "Pt 1.91 -0.36 0.52"], "nearest_slab_atoms_ang": ["S 3.06 -0.56 -1.43", "S -3.06 -0.56 -1.43", "S 1.53 2.18 -1.51", "S -1.53 2.18 -1.51", "Mo 0.00 -2.46 -3.13", "Mo 1.59 0.35 -3.09", "Mo -1.59 0.35 -3.09", "S 1.54 -3.31 -1.51", "S -1.54 -3.31 -1.51", "S 0.00 -0.58 -4.62"]}, "heaped": {"shape": "three-dimensional", "raised_atoms": 1, "distances_between_neighbours_ang": [2.54, 2.54, 2.54, 2.59, 2.59, 2.59], "each_atom's_nearest_in_the_slab_ang": ["S 2.33, S 2.33", "S 2.33, S 2.33", "S 2.33, S 2.33", "S 4.54"], "heights_over_the_clean_slab's_highest_atom_but_H_ang": [1.09, 1.09, 1.09, 3.23], "largest_move_of_a_slab_atom_but_H_ang": 0.1, "bader_charge_e": -0.06, "atoms'_Hirshfeld_moments_muB": [0.0, 0.0, 0.0, 0.0], "moment_of_the_cell_muB": 0.0, "highest_filled_and_lowest_empty_level_on_the_mesh_from_the_vacuum_eV": [-5.24, -5.02], "binding_within_the_cluster_lifted_off_and_frozen_eV": 11.06, "binding_of_that_frozen_cluster_to_the_slab_eV": 7.58, "distance_to_its_periodic_image_ang": 10.2, "atoms_from_its_middle_ang": ["Pt -1.27 0.73 -0.53", "Pt 1.27 0.73 -0.54", "Pt 0.00 -1.46 -0.54", "Pt 0.00 0.00 1.61"], "nearest_slab_atoms_ang": ["S 1.58 2.75 -1.65", "S -1.59 -2.74 -1.65", "S -3.17 -0.01 -1.65", "S -1.58 2.75 -1.65", "S 1.59 -2.74 -1.65", "S 3.17 -0.01 -1.65", "Mo 1.58 0.91 -3.26", "Mo 0.00 -1.82 -3.26", "Mo -1.58 0.91 -3.26"]}}, "states_in_HSE06+D3(BJ)": {"flat": {"moment_of_the_cell_muB": 2.0, "highest_filled_and_lowest_empty_level_on_the_mesh_from_the_vacuum_eV": [-5.86, -4.52]}, "heaped": {"moment_of_the_cell_muB": 0.0, "highest_filled_and_lowest_empty_level_on_the_mesh_from_the_vacuum_eV": [-5.46, -4.83]}, "clean slab": {"band_edges_from_the_vacuum_on_a_3x3_mesh_through_Gamma_eV": [-6.25, -4.62]}, "D3's_part_of_heaped_less_flat_which_can_jump_with_coordination_eV": 0.12}, "lone_adatom": {"binding_against_the_free_atom_eV": {"r²SCAN+rVV10": 5.81, "PBEsol": 6.13, "rev-vdW-DF2": 5.7, "HSE06+D3(BJ)": 5.83}, "in_r²SCAN+rVV10": {"each_atom's_nearest_in_the_slab_ang": ["Mo 2.61, Mo 2.61, Mo 2.61"], "heights_over_the_clean_slab's_highest_atom_but_H_ang": [0.23], "largest_move_of_a_slab_atom_but_H_ang": 0.1, "bader_charge_e": -0.4, "atoms'_Hirshfeld_moments_muB": [0.0], "moment_of_the_cell_muB": 0.0, "highest_filled_and_lowest_empty_level_on_the_mesh_from_the_vacuum_eV": [-5.87, -4.34]}}, "free_atom's_unpaired_electrons": {"r²SCAN+rVV10": 2.0, "PBEsol": 2.0, "rev-vdW-DF2": 2.0, "HSE06+D3(BJ)": 2.0}, "bulk_metal_cohesive_energy_eV": {"r²SCAN+rVV10": 6.11, "PBEsol": 6.41, "rev-vdW-DF2": 5.9}, "clean_slab_in_r²SCAN+rVV10": {"band_edges_from_the_vacuum_on_a_3x3_mesh_through_Gamma_eV": [-6.02, -4.85]}, "other_runs": "Those of the lone adatom, the clean slab and the other references are in this pair's record of two atoms, and each smaller cluster's in its own.", "notes_on_the_results": {"doubts": ["The program questioned the state or energy of the free atom in PBEsol (fractionally_occupied_shell) and the free atom in rev-vdW-DF2 (fractionally_occupied_shell)."]}, "run_times": ["relaxations with a learned potential, and not DFT, 5 runs (51 atoms): 1 to 9 s each on one shared H100.", "search for a cluster's structures on the learned potential PET-MAD-S v1.6.0 (51 atoms): 185 s on 8 vCPUs (Intel Xeon).", "search for a cluster's structures on the learned potential PET-OMat-S v1.0.0 (51 atoms): 181 s on 8 vCPUs (Intel Xeon).", "r²SCAN+rVV10 points of a first look at a cluster, in the DFT code, 10 runs (51 atoms): 61 to 224 s each on 8 vCPUs (AMD EPYC, Intel Xeon).", "r²SCAN+rVV10 points of a first look at a cluster (first steps chosen on PET-MAD-S v1.6.0, corrected to them), in the DFT code, 6 runs (51 atoms): 68 to 292 s each on 8 vCPUs (AMD EPYC, AMD EPYC 9755, Intel Xeon).", "r²SCAN+rVV10 points of a first look at a cluster (first steps chosen on PET-OMat-S v1.0.0, corrected to them), in the DFT code, 2 runs (51 atoms): 83 to 87 s each on 8 vCPUs (AMD EPYC).", "r²SCAN+rVV10 points that relax a cluster, in the DFT code, 2 runs (51 atoms): 150 to 327 s each on 8 vCPUs (AMD EPYC 9755, Intel Xeon).", "r²SCAN+rVV10 points that relax a cluster (first steps chosen on PET-MAD-S v1.6.0, corrected to them), in the DFT code (51 atoms): 93 s on 8 vCPUs (AMD EPYC).", "r²SCAN+rVV10 points that relax a cluster, with the search for lower states, in the DFT code, 3 runs (51 atoms): 513 to 939 s each on 16 vCPUs (AMD EPYC 9755, Intel Xeon).", "PBEsol points that relax a cluster, with the search for lower states, in the DFT code, 2 runs (51 atoms): 113 to 342 s each on 16 vCPUs (Intel Xeon).", "rev-vdW-DF2 points that relax a cluster, with the search for lower states, in the DFT code, 2 runs (51 atoms): 98 to 571 s each on 16 vCPUs (AMD EPYC, Intel Xeon).", "HSE06+D3(BJ) single point of a cluster on its slab, with the search for lower states, in the DFT code, 2 runs (51 atoms): 669 to 2,596 s each on 32 vCPUs (Intel Xeon).", "r²SCAN+rVV10 single points of a cluster lifted off its slab, with the search for lower states, in the DFT code, 2 runs (4 atoms): 304 to 574 s each on 8 vCPUs (AMD EPYC 9755)."]}